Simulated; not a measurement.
{"formula": "YSb5O12", "space_group": "R-3m", "property": "elastic stiffness", "method": {"name": "r²SCAN, from the stresses under strains of about 1% with the atoms relaxed, at 0 K", "program": "dft", "known_error": "In our tests of r²SCAN on semiconductors and insulators without moments, the bulk modulus was typically 6% from the measured one (167 crystals), and the shear modulus 4%, mostly too high (57)."}, "notes": ["The constants are the independent ones, in Voigt's notation, with x along a and y in the plane of a and b.", "The first three moduli are a polycrystal's, as Hill's means of Reuss's and Voigt's bounds, and they give the sound speeds and the Debye temperature. The hydrostatic bulk modulus is a single crystal's, in the limit of zero pressure. The minimum conductivity is Cahill's estimate of what vibrations alone would carry in the same solid fully disordered, at high temperature, and isn't the crystal's.", "An elastically stable crystal can still have unstable vibrations.", "The values leave out spin–orbit coupling.", "The remaining notes are on the crystal's structure and ground state.", "The gap in r²SCAN is typically 20 to 30% too narrow, by our tests."], "values": {"bulk_modulus_GPa": 103, "shear_modulus_GPa": 61.1, "young_modulus_GPa": 153, "poisson_ratio": 0.25, "elastically_stable": true, "elastic_constants_GPa": {"C11": 230, "C12": 72.2, "C13": 52.3, "C33": 145, "C44": 47.9, "C14": -8.5}, "density_g_per_cm3": 6.06, "hydrostatic_bulk_modulus_GPa": 100, "bulk_modulus_bounds_GPa": [100, 106], "shear_modulus_bounds_GPa": [58.7, 63.4], "universal_anisotropy_index": 0.47, "bulk_over_shear_modulus": 1.69, "young_moduli_along_x_y_z_GPa": [195, 195, 127], "linear_compressibilities_along_x_y_z_per_TPa": [2.42, 2.42, 5.16], "longitudinal_sound_speed_km_per_s": 5.52, "transverse_sound_speed_km_per_s": 3.17, "mean_sound_speed_km_per_s": 3.53, "debye_temperature_K": 440, "minimum_lattice_thermal_conductivity_W_per_m_K": 1.2}, "structure": {"cell": {"a": 7.274, "c": 15.963}, "sites": [["Y", "3a", 0, 0, 0], ["Sb", "6c", 0, 0, 0.3539], ["Sb", "9d", 0.5, 0, 0.5], ["O", "18h", 0.1236, 0.8764, 0.1305], ["O", "18h", 0.1323, 0.8677, 0.7131]], "relaxed_in": "r²SCAN", "starting_structure": "a guess, made by putting other elements into another crystal's structure, and relaxing or resizing it with learned potentials"}, "ground_state": {"method": "r²SCAN", "program": "dft", "energy_above_hull_meV_per_atom": 39, "magnetic_order": "none"}, "run_times": {"this_property": ["r²SCAN relaxation in a fixed cell for the elastic constants, 5 runs (18 atoms, 80 k-points): from 6 s (2 steps) to 14 s (4 steps) on 16 vCPUs (AMD EPYC), summing to 55 s."]}}